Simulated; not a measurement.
{"series": "Bi at the grain boundaries of Ni (fcc)", "what_changes": "the boundary", "about": "These values are gathered from the members' own records, and the series may have further members that aren't given here. A pair of members is compared in the methods that have both. The methods disagree on it if two put it in opposite orders, each by more than any stated margin, and it's otherwise too close to tell if one is within that margin. Signs are counted likewise. A percentage is null where the mean size is within the margin. Agreement between methods doesn't show that they're right.", "quantities": [{"quantity": "segregation energy, in eV: the guest's lowest form at the boundary less its lowest in the bulk, so negative where it's bound", "methods_and_checks": ["In our tests on 14 cases in metals, twice the area moved the lowest segregation energy by 0.04 eV on average (6% of the mean size, and at most 0.20 eV), and the change in the work of separation by 0.05 eV on average (5% of the mean size, and at most 0.39 eV). Harder searches on other potentials found a form over 0.05 eV lower, in the bulk or at the boundary, in none of 40 random cases, and on the faces in 1 of 40. This sort missed its lab check, of segregation energies in metals. Differences between guests' enthalpies in one metal were off by 0.43 eV, or 139% of their measured size. The median of three of our higher-energy boundaries stood for a polycrystal. Ours is the lowest site's energy at 0 K, while a measurement is made hot, and averages over many sites."], "members": [{"member": "Σ9 (221)[1-10] symmetric tilt boundary"}, {"member": "Σ5 (310)[001] symmetric tilt boundary"}, {"member": "Σ5 (210)[001] symmetric tilt boundary"}]}, {"quantity": "change in the ideal work of separation, in eV for each guest, when the boundary is parted into two free faces, with the guest in its lowest form on or just under either face", "methods_and_checks": ["In our tests on 14 cases in metals, twice the area moved the lowest segregation energy by 0.04 eV on average (6% of the mean size, and at most 0.20 eV), and the change in the work of separation by 0.05 eV on average (5% of the mean size, and at most 0.39 eV). Harder searches on other potentials found a form over 0.05 eV lower, in the bulk or at the boundary, in none of 40 random cases, and on the faces in 1 of 40. This sort passed its lab check, of the sign of a guest's effect on cohesion in metals. Most of those measurements are loose, and the size of the change is unchecked."], "members": [{"member": "Σ9 (221)[1-10] symmetric tilt boundary"}, {"member": "Σ5 (310)[001] symmetric tilt boundary"}, {"member": "Σ5 (210)[001] symmetric tilt boundary"}]}]}